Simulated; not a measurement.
{"formula": "Y3Mg2Pd3In", "space_group": "Amm2", "property": "orbital make-up of the electronic states", "method": {"name": "r²SCAN, with Löwdin's projections of the states", "program": "our DFT code", "known_error": "In our tests on 61 crystals, our DFT code and VASP agreed within 0.05 eV on a centre and 1 point on a share nine times in ten, but another choice of orbitals often changes a share by 10 to 60% of itself, and typically moves a centre by 0.1 eV, or by 0.3 for an early metal's d and 0.7 for a metal's p."}, "notes": ["Our DFT code projects the states on free atoms' orbitals, made orthogonal by Löwdin's method, and our own script averages over energy, so counts and shares are approximate.", "A shell's centre is the mean energy of the middle 80% of its filled states, over all its element's atoms, and its marks are the means around their 10% and 90% points. Its count includes its share of the bonds, so a formally empty shell has one too.", "Energies are from the Fermi level, and states are counted down to −12 eV, or −17 for Y 4d, In 5s and In 5p. A shell may have gaps between its marks, so its centre is a mean and needn't be a level. Weight in a distant band can pull a mark far out, and the centre too.", "Densities of states are of both spins, and are converged to about 5%, except beside narrow peaks and in dips. Those at the Fermi level are averaged over about 0.1 eV, so beside a steep edge they take in its tail.", "The rest of the states lies in shells that aren't named, such as most elements' outer s, or in no orbital, as between the atoms. Most metals' empty p shells aren't projected on, so their neighbours' counts and shares take in part of that weight.", "The d shell of Y is wide enough to take in part of the neighbours' states, so its weight in the filled states and at the Fermi level can be too high.", "These states are calculated without spin–orbit coupling, which would split In 5p."], "values": {"filled_shells": {"Y 4d": {"electrons_per_atom": 2.1, "centre_eV": -2.08, "lower_mark_eV": -4.4, "upper_mark_eV": -0.2}, "Pd 4d": {"electrons_per_atom": 9.4, "centre_eV": -3.4, "lower_mark_eV": -4.0, "upper_mark_eV": -2.7}, "In 5s": {"electrons_per_atom": 1.2, "centre_eV": -5.9, "lower_mark_eV": -7.4, "upper_mark_eV": -1.7}, "In 5p": {"electrons_per_atom": 2.6, "centre_eV": -2.39, "lower_mark_eV": -4.8, "upper_mark_eV": -0.3}}, "states_at_the_fermi_level_per_eV_per_atom": 0.67, "mean_states_per_eV_per_atom_in_ranges_from_the_fermi_level": {"−1.5 to 0 eV": 0.47, "−0.3 to 0 eV": 0.66, "0 to 0.3 eV": 0.72, "0 to 1.5 eV": 0.6}, "shares_at_the_fermi_level_percent": {"Y 4d": 53, "In 5p": 13, "Pd 4d": 7, "In 5s": 1, "the rest": 26}, "states_at_the_fermi_level_per_eV_per_atom_of_its_element": {"Y 4d": 1.06, "Pd 4d": 0.15, "In 5s": 0.045, "In 5p": 0.77}}, "structure": {"cell": {"a": 3.989, "b": 13.007, "c": 7.531}, "sites": [["Y", "2a", 0, 0, 0], ["Y", "4d", 0, 0.2022, 0.3715], ["Mg", "4e", 0.5, 0.123, 0.7033], ["Pd", "2a", 0, 0, 0.5942], ["Pd", "4e", 0.5, 0.1677, 0.0777], ["In", "2b", 0.5, 0, 0.3356]], "relaxed_in": "r²SCAN", "starting_structure": "a guess, made by putting other elements into another crystal's structure, and relaxing or resizing it with learned potentials"}, "ground_state": {"method": "r²SCAN", "program": "our DFT code", "energy_above_hull_meV_per_atom": 0, "magnetic_order": "none"}, "notes_on_the_results": {"notes": ["Within 1.5 eV of the Fermi level the density of states, per eV and atom and averaged over about 0.1 eV, is highest (0.74) at +0.30 eV. Within 1.5 eV of the Fermi level it is lowest (0.27) at −1.00 eV."]}, "run_times": {"this_property": ["Our DFT code, r²SCAN single point with density of states (9 atoms, 324 k-points, 1,700-point k-mesh for the density of states): 51 s on 16 vCPUs (AMD EPYC)."]}}